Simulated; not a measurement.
{"material": "P-3m1 MgBe₂N₂(0001) on P6₃/mmc WS₂(0001)", "family": "junctions of semiconductors and insulators", "design": {"substrate": "WS2", "film": "MgBe2N2", "fit": 1}, "method": "One abrupt interface between two stoichiometric slabs in vacuum, at 0 K, with the film strained to the substrate. Indices are on the axes of each space group's standard setting. Each crystal was relaxed beforehand in r²SCAN+rVV10 in VASP. The learned potential PET-MAD ranked its faces and endings, and with D3 chose the arrangement, and but for magnetic metals and some other magnets set the film's thinning and inner displacements and each slab's far face, which DFT holds as they are. r²SCAN+rVV10 in our DFT code (PAW, 480 eV, dipole correction) relaxed up to 6 Å on each side of the interface, and the same atoms of each slab alone, for up to three pairs of endings. The values are those of the pair with the highest work of separation less the cost of its two cuts, which is the potential's less what the bare slabs gain in DFT. Band edges are those of the unstrained bulk crystals in HSE06, plus any spin–orbit shift from r²SCAN in VASP, lined up by the atoms' potentials in each slab's middle, and followed to the interface along any field there.", "check_against_measurements": {"summary": "The valence offsets were compared with published measurements on 103 pairs, whatever face was measured, and the conduction offsets on 40, many of them derived from measured gaps. They were 0.91 and 0.93 eV off (root mean square). Half of the valence offsets were within 0.38 eV, but 19 missed by over 1 eV, and the worst by 3.9 eV. Sorted afterwards, those with a face that is said to be made neutral by a partly filled plane, or with a warning of a field, did no better than predicting no change, and those with a gap of over 6 eV were about 1.2 eV off. The work and the dipole are unchecked. About a fifth of the library was added after this comparison: most of its magnets, ordered alloys and semimetals, every crystal of over 24 atoms, and those with Pr, Nd or a noble gas.", "properties": {"valence offset": {"bar": "missed, with a mean error in a change of 0.92 eV, against a bar of 0.35 and 1.76 for predicting no change", "least_change_taken_as_resolved": "0.95 eV"}, "conduction offset": {"bar": "missed, with a mean error in a change of 0.70 eV, against a bar of 0.35 and 1.42 for predicting no change", "least_change_taken_as_resolved": "0.95 eV"}}}, "warnings": ["Nothing tests how far the two crystals would react in time, or whether this interface could be grown. Other faces, endings or oxygen contents can give very different values."], "substrate": {"formula": "WS2", "space_group": "P6_3/mmc", "lattice_lengths_A": [3.167, 3.167, 12.419], "face": "(0001)", "cells_in_the_ending": 1, "outer_planes_before_relaxing": "S, W at 1.6 Å", "on_the_relaxed_bare_face": "each element's outermost atom lies at a depth of 0.0 Å for S and 1.6 Å for W", "hse06_gap_eV": 1.5, "r2scan_rvv10_gap_without_spin_orbit_coupling_eV": 1.11, "spin_orbit_coupling_included": true, "bare_ionisation_energy_eV": 5.46, "bare_electron_affinity_eV": 3.95}, "film": {"formula": "MgBe2N2", "space_group": "P-3m1", "lattice_lengths_A": [2.937, 2.937, 5.053], "face": "(0001)", "cells_in_the_ending": 1, "outer_planes_before_relaxing": "Be, N at 0.5 Å, Mg at 1.9 Å", "on_the_relaxed_bare_face": "each element's outermost atom lies at a depth of 0.0 Å for Be, 0.4 Å for N and 1.8 Å for Mg", "note": "The lattice lengths are the unstrained crystal's, and the bare levels the strained film's.", "hse06_gap_eV": 5.43, "r2scan_rvv10_gap_without_spin_orbit_coupling_eV": 4.77, "spin_orbit_coupling_included": false, "bare_ionisation_energy_eV": 4.66, "bare_electron_affinity_eV": -0.76}, "fit": "9 cells of MgBe₂N₂(0001) on 7 of WS₂(0001), with [1-210] along [5-4-10], in 60.8 Å² and 264 atoms; the film is strained by −4.9% and −4.9% in the plane and +1.5% along its normal", "values": {"valence_offset_eV": 0.55, "conduction_offset_eV": 4.47, "work_of_separation_J_per_m2": 0.4, "shortest_distance_across_A": 2.82, "interface_dipole_eV": -0.25, "alignment": "staggered (type II), with the lower conduction edge in WS₂ and the higher valence edge in MgBe₂N₂"}, "standard_errors": {}, "definitions": {"valence_offset_eV": "The film's valence edge less the substrate's.", "conduction_offset_eV": "The film's conduction edge less the substrate's.", "work_of_separation_J_per_m2": "The energy to part the interface into two relaxed slabs, with the film still strained.", "shortest_distance_across_A": "The shortest distance between an atom of the substrate and one of the film.", "interface_dipole_eV": "How far joining raises the film's levels against the substrate's, from where a common vacuum level puts them."}, "search": ["the learned potential PET-MAD, with D3's dispersion, relaxed 32 placings, and has a work of separation of 0.81 J/m² for this one", "WS₂ ends, before relaxing and in one cell of its face, in S, W at 1.6 Å", "MgBe₂N₂ ends, before relaxing and in one cell of its face, in Be, N at 0.5 Å, Mg at 1.9 Å"], "other_endings": [], "bonding": "shortest distance across 2.82 Å (Be–S, the film's atom first); contacts within 1.17 times their covalent radii and 0.7 Å of both atoms' shortest: none", "structure": {"cell_A": [[-1.584, 8.229, 0.0], [-6.335, -5.486, 0.0], [0.0, 0.0, 57.6]], "symbols": "S W S S W S S W S S W S S W S S W S S W S S W S S W S S W S S W S S W S S W S S W S S W S S W S S W S S W S S W S S W S S W S S W S S W S S W S S W S S W S S W S S W S Be N Mg N Be Be N Mg N Be Be N Mg N Be Be N Mg N Be Be N Mg N Be Be N Mg N Be Be N Mg N Be Be N Mg N Be Be N Mg N Be Be N Mg N Be Be N Mg N Be Be N Mg N Be Be N Mg N Be Be N Mg N Be Be N Mg N Be Be N Mg N Be Be N Mg N Be Be N Mg N Be Be N Mg N Be Be N Mg N Be Be N Mg N Be Be N Mg N Be Be N Mg N Be Be N Mg N Be Be N Mg N Be Be N Mg N Be Be N Mg N Be Be N Mg N Be Be N Mg N Be Be N Mg N Be Be N Mg N Be Be N Mg N Be Be N Mg N Be Be N Mg N Be Be N Mg N Be Be N Mg N Be", "substrate_atoms": 84, "positions_from_the_learned_potential_A": [[-3.17, -1.83, 7.12], [-4.75, -0.92, 8.68], [-3.17, -1.83, 10.24], [-4.75, -0.91, 13.29], [-3.17, -1.83, 14.85], [-4.75, -0.91, 16.42], [-3.17, -1.83, 19.5], [-4.75, -0.91, 21.06], [-3.17, -1.83, 22.63], [-4.75, -0.92, 25.68], [-3.16, -1.82, 27.24], [-4.75, -0.9, 28.79], [-4.75, 0.91, 7.12], [-6.34, 1.83, 8.68], [-4.75, 0.91, 10.24], [-6.33, 1.83, 13.29], [-4.75, 0.91, 14.85], [-6.33, 1.83, 16.42], [-4.75, 0.91, 19.5], [-6.33, 1.83, 21.06], [-4.75, 0.91, 22.63], [-6.34, 1.82, 25.67], [-4.75, 0.92, 27.23], [-6.34, 1.81, 28.8], [-1.58, 0.91, 7.12], [-3.17, 1.83, 8.68], [-1.58, 0.91, 10.24], [-3.17, 1.83, 13.29], [-1.58, 0.91, 14.85], [-3.17, 1.83, 16.42], [-1.58, 0.91, 19.5], [-3.17, 1.83, 21.06], [-1.58, 0.91, 22.63], [-3.16, 1.83, 25.66], [-1.58, 0.91, 27.24], [-3.16, 1.84, 28.79], [-3.17, 3.66, 7.12], [-4.75, 4.57, 8.68], [-3.17, 3.66, 10.24], [-4.75, 4.57, 13.29], [-3.17, 3.66, 14.85], [-4.75, 4.57, 16.42], [-3.17, 3.66, 19.5], [-4.75, 4.57, 21.06], [-3.17, 3.66, 22.63], [-4.75, 4.58, 25.66], [-3.17, 3.66, 27.22], [-4.75, 4.57, 28.79], [-6.33, 3.66, 7.12], [-6.34, -3.66, 8.68], [-6.33, 3.66, 10.24], [-6.33, -3.66, 13.29], [-6.33, 3.66, 14.85], [-6.33, -3.66, 16.42], [-6.33, 3.66, 19.5], [-6.33, -3.66, 21.06], [-6.33, 3.66, 22.63], [-6.33, -3.66, 25.67], [-6.33, 3.65, 27.23], [-6.31, -3.68, 28.8], [-6.33, -1.83, 7.12], [-1.58, 4.57, 8.68], [-6.33, -1.83, 10.24], [-1.58, 4.57, 13.29], [-6.33, -1.83, 14.85], [-1.58, 4.57, 16.42], [-6.33, -1.83, 19.5], [-1.58, 4.57, 21.06], [-6.33, -1.83, 22.63], [-1.58, 4.57, 25.67], [-6.34, -1.83, 27.25], [-1.61, 4.57, 28.8], [-1.58, 6.4, 7.12], [-1.58, -0.92, 8.68], [-1.58, 6.4, 10.24], [-1.58, -0.91, 13.29], [-1.58, 6.4, 14.85], [-1.58, -0.91, 16.42], [-1.58, 6.4, 19.5], [-1.58, -0.91, 21.06], [-1.58, 6.4, 22.63], [-1.58, -0.91, 25.67], [-1.59, 6.4, 27.24], [-1.58, -0.9, 28.81], [-7.84, 2.37, 50.48], [-1.51, -0.68, 50.12], [-2.03, 6.33, 48.67], [-7.84, 2.37, 47.25], [-1.51, -0.68, 46.79], [-7.84, 2.37, 45.44], [-1.51, -0.68, 44.97], [-2.03, 6.33, 43.56], [-7.84, 2.37, 42.15], [-1.51, -0.68, 41.67], [-7.84, 2.37, 40.31], [-1.51, -0.68, 39.84], [-2.03, 6.33, 38.42], [-7.84, 2.37, 37.02], [-1.51, -0.68, 36.54], [-7.84, 2.37, 35.19], [-1.51, -0.68, 34.73], [-2.03, 6.34, 33.28], [-7.85, 2.38, 31.86], [-1.51, -0.69, 31.39], [-2.56, 0.54, 50.48], [-4.15, 0.24, 50.12], [-3.09, -0.98, 48.67], [-2.56, 0.54, 47.25], [-4.15, 0.24, 46.79], [-2.56, 0.54, 45.44], [-4.15, 0.24, 44.97], [-3.09, -0.98, 43.56], [-2.56, 0.54, 42.15], [-4.15, 0.24, 41.67], [-2.56, 0.54, 40.31], [-4.15, 0.24, 39.84], [-3.09, -0.98, 38.42], [-2.56, 0.54, 37.02], [-4.15, 0.24, 36.54], [-2.56, 0.54, 35.19], [-4.14, 0.24, 34.74], [-3.08, -0.99, 33.29], [-2.57, 0.53, 31.88], [-4.15, 0.23, 31.48], [-5.2, 1.45, 50.48], [-6.79, 1.15, 50.12], [-5.73, -0.07, 48.67], [-5.2, 1.46, 47.25], [-6.79, 1.15, 46.79], [-5.2, 1.45, 45.44], [-6.79, 1.15, 44.97], [-5.73, -0.07, 43.56], [-5.2, 1.45, 42.15], [-6.79, 1.15, 41.67], [-5.2, 1.45, 40.31], [-6.79, 1.15, 39.84], [-5.73, -0.07, 38.42], [-5.2, 1.45, 37.02], [-6.79, 1.15, 36.54], [-5.2, 1.46, 35.19], [-6.78, 1.15, 34.73], [-5.73, -0.06, 33.31], [-5.19, 1.46, 31.89], [-6.77, 1.17, 31.44], [-6.79, -3.12, 50.48], [-2.04, 2.06, 50.12], [-0.98, 0.85, 48.67], [-6.79, -3.12, 47.25], [-2.04, 2.07, 46.79], [-6.79, -3.12, 45.44], [-2.04, 2.06, 44.97], [-0.98, 0.84, 43.56], [-6.79, -3.12, 42.15], [-2.03, 2.06, 41.67], [-6.79, -3.12, 40.31], [-2.04, 2.06, 39.84], [-0.98, 0.84, 38.42], [-6.79, -3.12, 37.02], [-2.03, 2.06, 36.54], [-6.79, -3.12, 35.19], [-2.04, 2.06, 34.74], [-0.98, 0.84, 33.28], [-0.47, 2.38, 31.9], [-2.05, 2.06, 31.47], [-3.09, 3.28, 50.48], [-4.68, 2.98, 50.12], [-3.62, 1.76, 48.67], [-3.09, 3.28, 47.25], [-4.67, 2.98, 46.79], [-3.09, 3.28, 45.44], [-4.68, 2.98, 44.97], [-3.62, 1.76, 43.56], [-3.09, 3.28, 42.15], [-4.67, 2.98, 41.67], [-3.09, 3.28, 40.31], [-4.68, 2.98, 39.84], [-3.62, 1.76, 38.42], [-3.09, 3.28, 37.02], [-4.67, 2.98, 36.54], [-3.09, 3.28, 35.19], [-4.67, 2.98, 34.74], [-3.61, 1.76, 33.3], [-3.09, 3.29, 31.89], [-4.67, 2.98, 31.49], [-5.73, 4.2, 50.48], [-5.73, -4.34, 50.12], [-6.26, 2.68, 48.67], [-5.73, 4.2, 47.25], [-5.73, -4.34, 46.79], [-5.73, 4.2, 45.44], [-5.73, -4.34, 44.97], [-6.26, 2.67, 43.56], [-5.73, 4.2, 42.15], [-5.73, -4.34, 41.67], [-5.73, 4.2, 40.31], [-5.73, -4.34, 39.84], [-6.26, 2.67, 38.42], [-5.73, 4.2, 37.02], [-5.73, -4.34, 36.54], [-5.73, 4.2, 35.19], [-5.73, -4.34, 34.74], [-6.26, 2.67, 33.29], [-5.74, 4.19, 31.89], [-5.75, -4.32, 31.45], [-7.31, -0.37, 50.48], [-2.56, 4.81, 50.12], [-1.51, 3.59, 48.67], [-7.31, -0.37, 47.25], [-2.56, 4.81, 46.79], [-7.31, -0.37, 45.44], [-2.56, 4.81, 44.97], [-1.51, 3.59, 43.56], [-7.31, -0.37, 42.15], [-2.56, 4.81, 41.67], [-7.31, -0.37, 40.31], [-2.56, 4.81, 39.84], [-1.51, 3.59, 38.42], [-7.31, -0.37, 37.02], [-2.56, 4.81, 36.54], [-7.31, -0.37, 35.19], [-2.56, 4.81, 34.73], [-1.51, 3.59, 33.31], [-7.3, -0.36, 31.89], [-2.54, 4.8, 31.46], [-3.62, 6.03, 50.48], [-3.62, -2.51, 50.12], [-4.15, 4.5, 48.67], [-3.62, 6.03, 47.25], [-3.62, -2.51, 46.79], [-3.62, 6.03, 45.44], [-3.62, -2.51, 44.97], [-4.15, 4.5, 43.56], [-3.62, 6.03, 42.15], [-3.62, -2.51, 41.67], [-3.62, 6.03, 40.31], [-3.62, -2.51, 39.84], [-4.15, 4.5, 38.42], [-3.62, 6.03, 37.02], [-3.62, -2.51, 36.54], [-3.62, 6.03, 35.19], [-3.62, -2.51, 34.74], [-4.14, 4.5, 33.3], [-3.61, 6.01, 31.87], [-3.62, -2.52, 31.48], [-4.68, -1.29, 50.48], [-6.26, -1.59, 50.12], [-5.2, -2.81, 48.67], [-4.67, -1.29, 47.25], [-6.26, -1.59, 46.79], [-4.68, -1.29, 45.44], [-6.26, -1.59, 44.97], [-5.2, -2.81, 43.56], [-4.67, -1.29, 42.15], [-6.26, -1.59, 41.67], [-4.68, -1.29, 40.31], [-6.26, -1.59, 39.84], [-5.2, -2.81, 38.42], [-4.67, -1.29, 37.02], [-6.26, -1.59, 36.54], [-4.67, -1.29, 35.19], [-6.26, -1.59, 34.74], [-5.2, -2.82, 33.31], [-4.67, -1.3, 31.92], [-6.25, -1.59, 31.51]], "relaxed_positions_A": [[-3.17, -1.83, 7.12], [-4.75, -0.92, 8.68], [-3.17, -1.83, 10.24], [-4.75, -0.91, 13.29], [-3.17, -1.83, 14.85], [-4.75, -0.91, 16.42], [-3.17, -1.83, 19.5], [-4.75, -0.91, 21.06], [-3.17, -1.83, 22.63], [-4.75, -0.91, 25.62], [-3.17, -1.83, 27.18], [-4.75, -0.9, 28.74], [-4.75, 0.91, 7.12], [-6.34, 1.83, 8.68], [-4.75, 0.91, 10.24], [-6.33, 1.83, 13.29], [-4.75, 0.91, 14.85], [-6.33, 1.83, 16.42], [-4.75, 0.91, 19.5], [-6.33, 1.83, 21.06], [-4.75, 0.91, 22.63], [-6.34, 1.83, 25.61], [-4.75, 0.92, 27.17], [-6.33, 1.82, 28.74], [-1.58, 0.91, 7.12], [-3.17, 1.83, 8.68], [-1.58, 0.91, 10.24], [-3.17, 1.83, 13.29], [-1.58, 0.91, 14.85], [-3.17, 1.83, 16.42], [-1.58, 0.91, 19.5], [-3.17, 1.83, 21.06], [-1.58, 0.91, 22.63], [-3.16, 1.83, 25.61], [-1.58, 0.91, 27.18], [-3.17, 1.83, 28.74], [-3.17, 3.66, 7.12], [-4.75, 4.57, 8.68], [-3.17, 3.66, 10.24], [-4.75, 4.57, 13.29], [-3.17, 3.66, 14.85], [-4.75, 4.57, 16.42], [-3.17, 3.66, 19.5], [-4.75, 4.57, 21.06], [-3.17, 3.66, 22.63], [-4.75, 4.58, 25.61], [-3.17, 3.66, 27.17], [-4.75, 4.57, 28.74], [-6.33, 3.66, 7.12], [-6.34, -3.66, 8.68], [-6.33, 3.66, 10.24], [-6.33, -3.66, 13.29], [-6.33, 3.66, 14.85], [-6.33, -3.66, 16.42], [-6.33, 3.66, 19.5], [-6.33, -3.66, 21.06], [-6.33, 3.66, 22.63], [-6.33, -3.66, 25.62], [-6.33, 3.65, 27.17], [-6.32, -3.67, 28.74], [-6.33, -1.83, 7.12], [-1.58, 4.57, 8.68], [-6.33, -1.83, 10.24], [-1.58, 4.57, 13.29], [-6.33, -1.83, 14.85], [-1.58, 4.57, 16.42], [-6.33, -1.83, 19.5], [-1.58, 4.57, 21.06], [-6.33, -1.83, 22.63], [-1.58, 4.57, 25.62], [-6.33, -1.83, 27.18], [-1.6, 4.57, 28.74], [-1.58, 6.4, 7.12], [-1.58, -0.92, 8.68], [-1.58, 6.4, 10.24], [-1.58, -0.91, 13.29], [-1.58, 6.4, 14.85], [-1.58, -0.91, 16.42], [-1.58, 6.4, 19.5], [-1.58, -0.91, 21.06], [-1.58, 6.4, 22.63], [-1.58, -0.91, 25.62], [-1.58, 6.4, 27.18], [-1.58, -0.91, 28.74], [-7.84, 2.37, 50.6], [-1.51, -0.68, 50.23], [-2.03, 6.33, 48.78], [-7.84, 2.37, 47.37], [-1.51, -0.68, 46.9], [-7.84, 2.37, 45.55], [-1.51, -0.68, 45.08], [-2.03, 6.33, 43.67], [-7.84, 2.37, 42.26], [-1.51, -0.68, 41.79], [-7.84, 2.37, 40.42], [-1.51, -0.68, 39.95], [-2.03, 6.33, 38.54], [-7.84, 2.37, 37.13], [-1.51, -0.68, 36.66], [-7.84, 2.37, 35.3], [-1.51, -0.68, 34.83], [-2.03, 6.33, 33.4], [-7.84, 2.37, 31.95], [-1.51, -0.68, 31.56], [-2.56, 0.54, 50.6], [-4.15, 0.24, 50.23], [-3.09, -0.98, 48.78], [-2.56, 0.54, 47.37], [-4.15, 0.24, 46.9], [-2.56, 0.54, 45.55], [-4.15, 0.24, 45.08], [-3.09, -0.98, 43.67], [-2.56, 0.54, 42.26], [-4.14, 0.24, 41.79], [-2.56, 0.54, 40.42], [-4.15, 0.24, 39.95], [-3.09, -0.98, 38.54], [-2.56, 0.54, 37.13], [-4.14, 0.24, 36.66], [-2.56, 0.54, 35.3], [-4.14, 0.24, 34.83], [-3.09, -0.99, 33.41], [-2.56, 0.54, 31.95], [-4.15, 0.23, 31.59], [-5.2, 1.45, 50.6], [-6.79, 1.15, 50.23], [-5.73, -0.07, 48.78], [-5.2, 1.46, 47.37], [-6.78, 1.15, 46.9], [-5.2, 1.45, 45.55], [-6.79, 1.15, 45.08], [-5.73, -0.07, 43.67], [-5.2, 1.45, 42.26], [-6.78, 1.15, 41.79], [-5.2, 1.45, 40.42], [-6.79, 1.15, 39.95], [-5.73, -0.07, 38.54], [-5.2, 1.45, 37.13], [-6.78, 1.15, 36.66], [-5.2, 1.46, 35.3], [-6.78, 1.15, 34.83], [-5.73, -0.07, 33.42], [-5.19, 1.45, 31.96], [-6.78, 1.15, 31.58], [-6.79, -3.12, 50.6], [-2.03, 2.06, 50.23], [-0.98, 0.85, 48.78], [-6.78, -3.12, 47.37], [-2.03, 2.07, 46.9], [-6.79, -3.12, 45.55], [-2.03, 2.06, 45.08], [-0.98, 0.84, 43.67], [-6.78, -3.12, 42.26], [-2.03, 2.06, 41.79], [-6.79, -3.12, 40.42], [-2.03, 2.06, 39.95], [-0.98, 0.84, 38.54], [-6.78, -3.12, 37.13], [-2.03, 2.06, 36.66], [-6.79, -3.12, 35.3], [-2.03, 2.06, 34.83], [-0.98, 0.84, 33.4], [-0.46, 2.38, 31.97], [-2.04, 2.07, 31.58], [-3.09, 3.28, 50.6], [-4.67, 2.98, 50.23], [-3.62, 1.76, 48.78], [-3.09, 3.28, 47.37], [-4.67, 2.98, 46.9], [-3.09, 3.28, 45.55], [-4.67, 2.98, 45.08], [-3.62, 1.76, 43.67], [-3.09, 3.28, 42.26], [-4.67, 2.98, 41.79], [-3.09, 3.28, 40.42], [-4.67, 2.98, 39.95], [-3.62, 1.76, 38.54], [-3.09, 3.28, 37.13], [-4.67, 2.98, 36.66], [-3.09, 3.28, 35.3], [-4.67, 2.98, 34.83], [-3.62, 1.76, 33.41], [-3.09, 3.29, 31.95], [-4.67, 2.98, 31.59], [-5.73, 4.2, 50.6], [-5.73, -4.34, 50.23], [-6.26, 2.68, 48.78], [-5.73, 4.2, 47.37], [-5.73, -4.34, 46.9], [-5.73, 4.2, 45.55], [-5.73, -4.34, 45.08], [-6.26, 2.67, 43.67], [-5.73, 4.2, 42.26], [-5.73, -4.34, 41.79], [-5.73, 4.2, 40.42], [-5.73, -4.34, 39.95], [-6.26, 2.67, 38.54], [-5.73, 4.2, 37.13], [-5.73, -4.34, 36.66], [-5.73, 4.2, 35.3], [-5.73, -4.34, 34.83], [-6.26, 2.67, 33.41], [-5.74, 4.19, 31.96], [-5.73, -4.33, 31.58], [-7.31, -0.37, 50.6], [-2.56, 4.81, 50.23], [-1.51, 3.59, 48.78], [-7.31, -0.37, 47.37], [-2.56, 4.81, 46.9], [-7.31, -0.37, 45.55], [-2.56, 4.81, 45.08], [-1.51, 3.59, 43.67], [-7.31, -0.37, 42.26], [-2.56, 4.81, 41.79], [-7.31, -0.37, 40.42], [-2.56, 4.81, 39.95], [-1.51, 3.59, 38.54], [-7.31, -0.37, 37.13], [-2.56, 4.81, 36.66], [-7.31, -0.37, 35.3], [-2.56, 4.81, 34.83], [-1.51, 3.59, 33.41], [-7.31, -0.37, 31.97], [-2.56, 4.81, 31.58], [-3.62, 6.03, 50.6], [-3.62, -2.51, 50.23], [-4.14, 4.5, 48.78], [-3.62, 6.03, 47.37], [-3.62, -2.51, 46.9], [-3.62, 6.03, 45.55], [-3.62, -2.51, 45.08], [-4.15, 4.5, 43.67], [-3.62, 6.03, 42.26], [-3.62, -2.51, 41.79], [-3.62, 6.03, 40.42], [-3.62, -2.51, 39.95], [-4.15, 4.5, 38.54], [-3.62, 6.03, 37.13], [-3.62, -2.51, 36.66], [-3.62, 6.03, 35.3], [-3.62, -2.51, 34.83], [-4.14, 4.5, 33.41], [-3.62, 6.02, 31.95], [-3.62, -2.51, 31.59], [-4.67, -1.29, 50.6], [-6.26, -1.59, 50.23], [-5.2, -2.81, 48.78], [-4.67, -1.29, 47.37], [-6.26, -1.59, 46.9], [-4.67, -1.29, 45.55], [-6.26, -1.59, 45.08], [-5.2, -2.81, 43.67], [-4.67, -1.29, 42.26], [-6.26, -1.59, 41.79], [-4.67, -1.29, 40.42], [-6.26, -1.59, 39.95], [-5.2, -2.81, 38.54], [-4.67, -1.29, 37.13], [-6.26, -1.59, 36.66], [-4.67, -1.29, 35.3], [-6.26, -1.59, 34.84], [-5.2, -2.81, 33.42], [-4.67, -1.29, 31.98], [-6.26, -1.59, 31.6]], "largest_force_eV_per_A": 0.028}, "notes_on_the_results": {"warnings": ["In the slab of MgBe₂N₂, the elements' potentials have shifted from the bulk's by amounts that differ by 0.35 eV, and their mean places its edges."]}, "run_times": ["structure search with the learned potential PET-MAD and D3 (264 atoms): 483 s on 16 vCPUs (AMD EPYC).", "r²SCAN+rVV10 potentials and edges of a bulk crystal in our DFT code, 2 runs (5 to 6 atoms): 4 to 7 s each on 16 vCPUs (AMD EPYC).", "HSE06 band edges of a bulk crystal in our DFT code, 2 runs (5 to 6 atoms): 5 to 10 s each on 16 vCPUs (AMD EPYC).", "r²SCAN+rVV10 relaxation of a slab in our DFT code, 3 runs (84 to 264 atoms): 38 to 514 s each on 16 vCPUs (Intel Xeon).", "r²SCAN+rVV10 single point of a slab in our DFT code, 3 runs (84 to 264 atoms): 124 to 575 s each on 16 vCPUs (Intel Xeon)."]}